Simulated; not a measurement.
{"material": "I4₁/amd Mo₂N(001) on Fm-3m CaO(100)", "family": "metals on semiconductors and insulators", "design": {"substrate": "CaO", "film": "Mo2N", "fit": 1}, "method": "One abrupt interface between two stoichiometric slabs in vacuum, at 0 K, with the film strained to the substrate. Indices are on the axes of each space group's standard setting. Each crystal was relaxed beforehand in r²SCAN+rVV10 in VASP. The learned potential PET-MAD ranked its faces and endings, and with D3 chose the arrangement, and but for magnetic metals and some other magnets set the film's thinning and inner displacements and each slab's far face, which DFT holds as they are. r²SCAN+rVV10 in our DFT code (PAW, 480 eV, dipole correction) relaxed up to 6 Å on each side of the interface, and the same atoms of each slab alone, for up to three pairs of endings. The values are those of the pair with the highest work of separation less the cost of its two cuts, which is the potential's less what the bare slabs gain in DFT. Band edges are those of the unstrained bulk crystals in HSE06, plus any spin–orbit shift from r²SCAN in VASP, lined up by the atoms' potentials in each slab's middle, and followed to the interface along any field there.", "check_against_measurements": {"summary": "The barriers were compared with published measurements on 249 pairs, whatever face was measured and with a pair's two barriers related by its measured gap, and were 0.45 eV off for electrons and 0.53 for holes (root mean square), with the largest misses on wide gaps. Their differences between two substrates under one metal beat predicting none, though for electrons only narrowly without the gaps of over 5 eV, but those between two metals on one substrate didn't: they were 0.44 eV off against 0.38, though 70% of those measured at 0.2 eV or more had the right sign. The works were compared with those of 62 pairs, mostly from liquid drops on ceramics or glass and then raised by 28% (the median by which the solid metals' calculated surface energies exceed their liquids' measured surface tensions), and were 0.76 J/m² too high on average, most of all on nitrides, SiC and diamond, and their differences were worse than predicting none (1.04 against 0.54 J/m²). The dipole is unchecked. Where two metals' barriers were calculated to differ by 0.65 eV or more, the measured difference was typically a third of that, so a ranking of metals is the calculation's, and may not hold in real contacts. The 25 electron barriers that were calculated at 0.6 eV or less, with 1.5 eV or more for holes, were 0.5 eV too low on average. About a fifth of the library was added after this comparison: most of its magnets, ordered alloys and semimetals, every crystal of over 24 atoms, and those with Pr, Nd or a noble gas. Eleven electron barriers with those metals, seven of them Cr's, were then 0.77 eV off, or 0.43 without Cr on BN, which was 2.2 eV too low. Three more were stopped unfinished.", "properties": {"electron barrier": {"bar": "missed, with an error in a change of substrate of 0.63 eV, against a bar of 0.40 and 1.31 for predicting no change", "least_change_taken_as_resolved": "0.65 eV"}, "hole barrier": {"bar": "missed, with an error in a change of substrate of 0.80 eV, against a bar of 0.40 and 1.71 for predicting no change", "least_change_taken_as_resolved": "0.8 eV"}}, "failed": {"a barrier's change between two metals on one substrate": "an error of 0.44 eV, against a bar of 0.40 and 0.38 for predicting no change", "work of separation": "an error in a change of 1.04 J/m², against a bar of 0.45 and 0.54 for predicting no change"}}, "known_limit": "Against measurements of liquid metals on crystals with a gap, this method's works of separation did worse than predicting no change. They are those of ideal, clean faces, and can be many times the measured ones, above all on diamond, SiC and nitrides. Our DFT code often warns that a k-mesh, which is shifted off Γ, lacks the crystal's symmetry. For 107 bulk crystals with that warning, the HSE06 gaps were within 0.1 eV of VASP's. Its effect on the slabs is untested.", "warnings": ["Nothing tests how far the two crystals would react in time, or whether this interface could be grown. Other faces, endings or oxygen contents can give very different values."], "substrate": {"formula": "CaO", "space_group": "Fm-3m", "lattice_lengths_A": [4.793, 4.793, 4.793], "face": "(100)", "cells_in_the_ending": 1, "outer_planes_before_relaxing": "CaO, CaO at 2.4 Å", "on_the_relaxed_bare_face": "each element's outermost atom lies at a depth of 0.0 Å for Ca and 0.0 Å for O", "hse06_gap_eV": 5.31, "r2scan_rvv10_gap_without_spin_orbit_coupling_eV": 4.16, "spin_orbit_coupling_included": false, "bare_ionisation_energy_eV": 5.2, "bare_electron_affinity_eV": -0.12}, "film": {"formula": "Mo2N", "space_group": "I4_1/amd", "lattice_lengths_A": [4.255, 4.255, 7.913], "face": "(001)", "cells_in_the_ending": 1, "outer_planes_before_relaxing": "Mo₂N, Mo₂N at 2.1 Å", "on_the_relaxed_bare_face": "each element's outermost atom lies at a depth of 0.0 Å for N and 0.3 Å for Mo", "note": "The lattice lengths are the unstrained crystal's, and the bare levels the strained film's.", "bare_work_function_eV": 3.74}, "fit": "5 cells of Mo₂N(001) on 8 of CaO(100), with [2-10] along [001], in 91.9 Å² and 218 atoms; the film is strained by +0.8% and +0.8% in the plane and −0.6% along its normal", "values": {"electron_barrier_eV": 1.49, "hole_barrier_eV": 3.82, "work_of_separation_J_per_m2": 0.93, "shortest_distance_across_A": 2.31, "interface_dipole_eV": 2.36}, "standard_errors": {}, "definitions": {"electron_barrier_eV": "The substrate's conduction edge less the Fermi level.", "hole_barrier_eV": "The Fermi level less the substrate's valence edge.", "work_of_separation_J_per_m2": "The energy to part the interface into two relaxed slabs, with the film still strained.", "shortest_distance_across_A": "The shortest distance between an atom of the substrate and one of the film.", "interface_dipole_eV": "How far joining raises the film's levels against the substrate's, from where a common vacuum level puts them."}, "search": ["the learned potential PET-MAD, with D3's dispersion, relaxed 32 placings, and has a work of separation of 1.01 J/m² for this one", "CaO ends, before relaxing and in one cell of its face, in CaO, CaO at 2.4 Å", "Mo₂N ends, before relaxing and in one cell of its face, in Mo₂N, Mo₂N at 2.1 Å"], "other_endings": [], "bonding": "shortest distance across 2.31 Å (N–Ca, the film's atom first); contacts within 1.17 times their covalent radii and 0.7 Å of both atoms' shortest: N–Ca 5.4 per nm² at 2.31–2.73 Å, Mo–O 6.5 per nm² at 2.39–2.57 Å, Mo–Ca 13.1 per nm² at 2.77–3.33 Å", "structure": {"cell_A": [[6.778, 6.778, 0.0], [-6.778, 6.778, 0.0], [0.0, 0.0, 43.2]], "symbols": "Ca O Ca O Ca O Ca O Ca O Ca O Ca O Ca O Ca O Ca O Ca O Ca O Ca O Ca O Ca O Ca O Ca O Ca O Ca O Ca O Ca O Ca O Ca O Ca O Ca O Ca O Ca O Ca O Ca O Ca O Ca O Ca O Ca O Ca O Ca O Ca O Ca O Ca O Ca O Ca O Ca O Ca O Ca O Ca O Ca O Ca O Ca O Ca O Ca O Ca O Ca O Ca O Ca O Ca O Ca O Ca O Ca O Ca O Ca O Ca O Ca O Ca O Ca O Ca O Mo N Mo Mo N Mo Mo N Mo Mo N Mo Mo N Mo Mo N Mo Mo N Mo Mo N Mo Mo N Mo Mo N Mo Mo N Mo Mo N Mo Mo N Mo Mo N Mo Mo N Mo Mo N Mo Mo N Mo Mo N Mo Mo N Mo Mo N Mo Mo N Mo Mo N Mo Mo N Mo Mo N Mo Mo N Mo Mo N Mo Mo N Mo Mo N Mo Mo N Mo Mo N Mo", "substrate_atoms": 128, "positions_from_the_learned_potential_A": [[-1.69, 5.08, 7.0], [3.39, 10.16, 7.03], [3.39, 10.17, 9.37], [-1.7, 5.08, 9.38], [-1.69, 5.08, 11.76], [-3.39, 3.39, 11.76], [-3.39, 3.39, 14.16], [-1.69, 5.08, 14.16], [-1.69, 5.08, 16.55], [-3.39, 3.39, 16.55], [-3.39, 3.39, 18.95], [-1.69, 5.08, 18.95], [-1.73, 5.08, 21.32], [-3.38, 3.39, 21.32], [-3.38, 3.39, 23.74], [-1.85, 5.19, 23.66], [-1.69, 8.47, 7.0], [-3.39, 6.78, 7.03], [-3.39, 6.78, 9.37], [-1.7, 8.47, 9.38], [-1.69, 8.47, 11.76], [-3.39, 6.78, 11.76], [-3.39, 6.78, 14.16], [-1.69, 8.47, 14.16], [-1.69, 8.47, 16.55], [-3.39, 6.78, 16.55], [-3.39, 6.78, 18.95], [-1.69, 8.47, 18.95], [-1.7, 8.48, 21.31], [-3.42, 6.8, 21.35], [-3.43, 6.78, 23.7], [-1.66, 8.56, 23.79], [-5.08, 8.47, 7.0], [-0.0, 13.55, 7.03], [0.0, 13.56, 9.37], [1.69, 1.69, 9.38], [1.69, 1.69, 11.76], [0.0, 0.0, 11.76], [-0.0, 0.0, 14.16], [1.69, 1.69, 14.16], [1.69, 1.69, 16.55], [0.0, 0.0, 16.55], [-0.0, 0.0, 18.95], [1.69, 1.69, 18.95], [-5.09, 8.46, 21.33], [-6.78, 6.78, 21.4], [6.78, 6.78, 23.8], [-4.98, 8.46, 23.81], [1.7, 5.08, 7.0], [-0.0, 3.39, 7.03], [0.0, 3.39, 9.37], [1.69, 5.08, 9.38], [1.69, 5.08, 11.76], [0.0, 3.39, 11.76], [0.0, 3.39, 14.16], [1.69, 5.08, 14.16], [1.69, 5.08, 16.55], [0.0, 3.39, 16.55], [-0.0, 3.39, 18.95], [1.69, 5.08, 18.95], [1.7, 5.08, 21.31], [0.02, 3.41, 21.35], [0.01, 3.45, 23.69], [1.67, 5.01, 23.8], [1.7, 8.47, 7.0], [-0.0, 6.78, 7.03], [0.0, 6.78, 9.37], [1.69, 8.47, 9.38], [1.69, 8.47, 11.76], [0.0, 6.78, 11.76], [-0.0, 6.78, 14.16], [1.69, 8.47, 14.16], [1.69, 8.47, 16.55], [0.0, 6.78, 16.55], [-0.0, 6.78, 18.95], [1.69, 8.47, 18.95], [1.73, 8.47, 21.32], [-0.0, 6.78, 21.35], [-0.02, 6.77, 23.64], [1.85, 8.39, 23.62], [1.7, 11.86, 7.0], [-0.0, 10.16, 7.03], [0.0, 10.17, 9.37], [1.69, 11.86, 9.38], [1.69, 11.86, 11.76], [-0.0, 10.17, 11.76], [-0.0, 10.17, 14.16], [1.69, 11.86, 14.16], [-5.08, 5.08, 16.55], [-0.0, 10.17, 16.55], [-0.0, 10.17, 18.95], [1.69, 11.86, 18.95], [1.68, 11.84, 21.35], [-0.02, 10.16, 21.35], [0.03, 10.1, 23.69], [1.6, 11.69, 23.75], [-1.69, 11.86, 7.0], [-3.39, 10.16, 7.03], [-3.39, 10.17, 9.37], [5.08, 5.08, 9.38], [5.08, 5.08, 11.76], [3.39, 3.39, 11.76], [3.39, 3.39, 14.16], [5.08, 5.08, 14.16], [5.08, 5.08, 16.55], [3.39, 3.39, 16.55], [3.39, 3.39, 18.95], [5.08, 5.08, 18.95], [5.09, 5.1, 21.34], [3.39, 3.39, 21.3], [-3.38, 10.17, 23.61], [4.99, 5.12, 23.83], [5.08, 8.47, 7.0], [3.39, 6.78, 7.03], [3.39, 6.78, 9.37], [5.08, 8.47, 9.38], [5.08, 8.47, 11.76], [3.39, 6.78, 11.76], [3.39, 6.78, 14.16], [5.08, 8.47, 14.16], [-1.69, 1.69, 16.55], [3.39, 6.78, 16.55], [3.39, 6.78, 18.95], [5.08, 8.47, 18.95], [-1.68, 1.71, 21.36], [3.42, 6.76, 21.35], [3.39, 6.77, 23.73], [-1.57, 1.87, 23.75], [-4.6, 6.07, 35.92], [-4.12, 8.16, 36.2], [3.37, 10.16, 35.86], [-6.75, 6.78, 34.17], [-4.76, 6.08, 33.93], [1.32, 10.85, 34.04], [0.71, 2.01, 32.15], [-0.0, 13.53, 32.05], [-4.73, 6.11, 31.87], [-4.07, 8.13, 30.27], [0.71, 2.1, 30.09], [-2.7, 5.48, 30.0], [-4.6, 6.09, 28.09], [-4.06, 8.19, 28.2], [-3.35, 3.46, 27.88], [-0.0, 0.04, 26.67], [-4.73, 6.35, 26.0], [1.5, 11.2, 26.12], [-0.53, 4.72, 35.92], [-0.05, 6.81, 36.2], [0.66, 2.03, 35.86], [-2.68, 5.43, 34.17], [-0.69, 4.73, 33.93], [-1.39, 2.71, 34.04], [-2.0, 7.43, 32.15], [-2.71, 5.39, 32.05], [-0.66, 4.75, 31.87], [0.01, 6.76, 30.3], [-2.01, 7.54, 30.1], [1.39, 4.13, 30.0], [-0.6, 4.77, 28.13], [0.0, 6.85, 28.3], [0.71, 2.28, 28.01], [-2.47, 5.4, 26.21], [-0.55, 4.8, 26.03], [-1.4, 2.37, 26.13], [0.82, 8.78, 35.92], [1.31, 10.87, 36.2], [2.02, 6.1, 35.86], [-1.33, 9.5, 34.17], [0.66, 8.79, 33.93], [-0.04, 6.78, 34.04], [-0.65, 11.5, 32.15], [-1.36, 9.46, 32.05], [0.7, 8.82, 31.87], [1.38, 10.85, 30.27], [-0.64, 11.61, 30.09], [2.75, 8.21, 30.0], [0.64, 8.9, 28.11], [1.4, 10.86, 28.19], [2.14, 6.12, 28.01], [-1.48, 9.17, 26.13], [0.62, 8.91, 26.03], [0.1, 6.85, 26.41], [4.89, 7.43, 35.92], [-1.41, 2.74, 36.2], [-0.7, 11.52, 35.86], [2.74, 8.14, 34.17], [4.73, 7.44, 33.93], [4.03, 5.42, 34.04], [-3.36, 3.37, 32.15], [2.71, 8.1, 32.05], [4.76, 7.47, 31.87], [-1.36, 2.7, 30.25], [-3.35, 3.46, 30.04], [0.02, 0.07, 29.92], [4.65, 7.55, 28.12], [-1.34, 2.82, 28.17], [-0.66, 11.37, 28.01], [2.56, 8.25, 26.26], [4.69, 7.26, 26.03], [4.49, 5.2, 26.11], [-3.24, 10.14, 35.92], [4.02, 5.45, 36.2], [-2.05, 7.45, 35.86], [1.39, 4.07, 34.17], [-3.41, 10.15, 33.93], [-4.1, 8.14, 34.04], [2.06, 6.08, 32.15], [1.35, 4.04, 32.05], [-3.37, 10.18, 31.87], [4.09, 5.41, 30.27], [2.07, 6.17, 30.11], [-1.35, 9.54, 30.0], [3.41, 3.43, 27.99], [4.1, 5.47, 28.2], [-2.09, 7.51, 27.98], [1.51, 4.44, 26.14], [-3.38, 10.18, 25.91], [-4.46, 8.38, 26.11]], "relaxed_positions_A": [[-1.69, 5.08, 7.0], [3.39, 10.16, 7.03], [3.39, 10.17, 9.37], [-1.7, 5.08, 9.38], [-1.69, 5.08, 11.76], [-3.39, 3.39, 11.76], [-3.39, 3.39, 14.16], [-1.69, 5.08, 14.16], [-1.69, 5.08, 16.55], [-3.39, 3.39, 16.55], [-3.39, 3.39, 18.95], [-1.69, 5.08, 18.95], [-1.72, 5.08, 21.32], [-3.39, 3.39, 21.31], [-3.38, 3.39, 23.72], [-1.82, 5.16, 23.61], [-1.69, 8.47, 7.0], [-3.39, 6.78, 7.03], [-3.39, 6.78, 9.37], [-1.7, 8.47, 9.38], [-1.69, 8.47, 11.76], [-3.39, 6.78, 11.76], [-3.39, 6.78, 14.16], [-1.69, 8.47, 14.16], [-1.69, 8.47, 16.55], [-3.39, 6.78, 16.55], [-3.39, 6.78, 18.95], [-1.69, 8.47, 18.95], [-1.7, 8.48, 21.32], [-3.41, 6.79, 21.33], [-3.39, 6.77, 23.72], [-1.65, 8.56, 23.72], [-5.08, 8.47, 7.0], [-0.0, 13.55, 7.03], [0.0, 13.56, 9.37], [1.69, 1.69, 9.38], [1.69, 1.69, 11.76], [0.0, 0.0, 11.76], [0.0, 0.0, 14.16], [1.69, 1.69, 14.16], [1.69, 1.69, 16.55], [0.0, 0.0, 16.55], [0.0, 0.0, 18.95], [1.69, 1.69, 18.95], [-5.09, 8.47, 21.35], [-6.78, 6.78, 21.39], [6.77, 6.78, 23.78], [-4.97, 8.44, 23.78], [1.7, 5.08, 7.0], [-0.0, 3.39, 7.03], [0.0, 3.39, 9.37], [1.69, 5.08, 9.38], [1.69, 5.08, 11.76], [0.0, 3.39, 11.76], [0.0, 3.39, 14.16], [1.69, 5.08, 14.16], [1.69, 5.08, 16.55], [0.0, 3.39, 16.55], [0.0, 3.39, 18.95], [1.69, 5.08, 18.95], [1.7, 5.08, 21.32], [0.02, 3.39, 21.33], [-0.01, 3.45, 23.7], [1.66, 5.0, 23.73], [1.7, 8.47, 7.0], [-0.0, 6.78, 7.03], [0.0, 6.78, 9.37], [1.69, 8.47, 9.38], [1.69, 8.47, 11.76], [0.0, 6.78, 11.76], [0.0, 6.78, 14.16], [1.69, 8.47, 14.16], [1.69, 8.47, 16.55], [0.0, 6.78, 16.55], [0.0, 6.78, 18.95], [1.69, 8.47, 18.95], [1.72, 8.48, 21.32], [-0.0, 6.78, 21.34], [-0.01, 6.77, 23.64], [1.82, 8.41, 23.61], [1.7, 11.86, 7.0], [-0.0, 10.16, 7.03], [0.0, 10.17, 9.37], [1.69, 11.86, 9.38], [1.69, 11.86, 11.76], [0.0, 10.17, 11.76], [0.0, 10.17, 14.16], [1.69, 11.86, 14.16], [-5.08, 5.08, 16.55], [0.0, 10.17, 16.55], [0.0, 10.17, 18.95], [1.69, 11.86, 18.95], [1.69, 11.84, 21.36], [-0.01, 10.17, 21.33], [0.03, 10.1, 23.7], [1.61, 11.71, 23.73], [-1.69, 11.86, 7.0], [-3.39, 10.16, 7.03], [-3.39, 10.17, 9.37], [5.08, 5.08, 9.38], [5.08, 5.08, 11.76], [3.39, 3.39, 11.76], [3.39, 3.39, 14.16], [5.08, 5.08, 14.16], [5.08, 5.08, 16.55], [3.39, 3.39, 16.55], [3.39, 3.39, 18.95], [5.08, 5.08, 18.95], [5.09, 5.09, 21.35], [3.39, 3.39, 21.3], [-3.38, 10.17, 23.63], [4.97, 5.13, 23.79], [5.08, 8.47, 7.0], [3.39, 6.78, 7.03], [3.39, 6.78, 9.37], [5.08, 8.47, 9.38], [5.08, 8.47, 11.76], [3.39, 6.78, 11.76], [3.39, 6.78, 14.16], [5.08, 8.47, 14.16], [-1.69, 1.69, 16.55], [3.39, 6.78, 16.55], [3.39, 6.78, 18.95], [5.08, 8.47, 18.95], [-1.69, 1.71, 21.36], [3.41, 6.77, 21.34], [3.37, 6.78, 23.72], [-1.61, 1.86, 23.72], [-4.6, 6.09, 35.94], [-4.12, 8.18, 36.22], [3.37, 10.18, 35.88], [-6.75, 6.8, 34.19], [-4.77, 6.1, 33.95], [1.31, 10.87, 34.06], [0.7, 2.03, 32.17], [-0.01, 13.54, 32.07], [-4.73, 6.13, 31.89], [-4.06, 8.16, 30.27], [0.69, 2.05, 30.09], [-2.72, 5.43, 29.99], [-4.64, 6.07, 28.12], [-4.04, 8.14, 28.18], [-3.38, 3.41, 27.85], [0.01, 0.02, 26.65], [-4.7, 6.36, 26.01], [1.47, 11.24, 26.12], [-0.54, 4.73, 35.94], [-0.05, 6.83, 36.22], [0.66, 2.05, 35.88], [-2.69, 5.45, 34.19], [-0.7, 4.74, 33.95], [-1.4, 2.73, 34.06], [-2.01, 7.45, 32.17], [-2.72, 5.41, 32.07], [-0.67, 4.77, 31.89], [0.01, 6.8, 30.35], [-2.03, 7.48, 30.11], [1.39, 4.09, 30.0], [-0.6, 4.77, 28.14], [-0.0, 6.79, 28.35], [0.7, 2.22, 28.0], [-2.49, 5.35, 26.26], [-0.55, 4.72, 26.06], [-1.45, 2.34, 26.12], [0.82, 8.8, 35.94], [1.3, 10.89, 36.22], [2.01, 6.12, 35.88], [-1.33, 9.51, 34.19], [0.66, 8.81, 33.95], [-0.04, 6.8, 34.06], [-0.65, 11.52, 32.17], [-1.36, 9.48, 32.07], [0.69, 8.84, 31.89], [1.38, 10.88, 30.26], [-0.67, 11.55, 30.09], [2.74, 8.17, 29.99], [0.63, 8.83, 28.16], [1.36, 10.81, 28.16], [2.07, 6.12, 28.0], [-1.45, 9.22, 26.2], [0.59, 8.89, 26.07], [0.03, 6.81, 26.41], [4.89, 7.44, 35.94], [-1.41, 2.76, 36.22], [-0.7, 11.54, 35.88], [2.74, 8.16, 34.19], [4.72, 7.46, 33.95], [4.03, 5.44, 34.06], [-3.36, 3.39, 32.17], [2.7, 8.12, 32.07], [4.76, 7.48, 31.89], [-1.36, 2.72, 30.27], [-3.38, 3.41, 30.03], [0.01, 0.03, 29.92], [4.66, 7.54, 28.11], [-1.34, 2.78, 28.16], [-0.68, 11.38, 28.0], [2.52, 8.23, 26.27], [4.71, 7.23, 26.01], [4.45, 5.21, 26.12], [-3.25, 10.16, 35.94], [4.01, 5.47, 36.22], [-2.06, 7.47, 35.88], [1.38, 4.09, 34.19], [-3.41, 10.17, 33.95], [-4.11, 8.15, 34.06], [2.06, 6.1, 32.17], [1.35, 4.05, 32.07], [-3.38, 10.2, 31.89], [4.08, 5.43, 30.27], [2.04, 6.12, 30.11], [-1.38, 9.5, 30.0], [3.4, 3.41, 28.04], [4.05, 5.46, 28.17], [-2.05, 7.47, 27.99], [1.48, 4.38, 26.19], [-3.38, 10.18, 25.94], [-4.43, 8.37, 26.12]], "largest_force_eV_per_A": 0.048}, "run_times": ["structure search with the learned potential PET-MAD and D3 (218 atoms): 372 s on 16 vCPUs (AMD EPYC).", "r²SCAN+rVV10 potentials and edges of a bulk crystal in our DFT code (2 atoms): 4 s on 16 vCPUs (AMD EPYC).", "HSE06 band edges of a bulk crystal in our DFT code (2 atoms): 9 s on 16 vCPUs (AMD EPYC).", "r²SCAN+rVV10 relaxation of a slab in our DFT code (218 atoms): 3,468 s on 16 vCPUs (Intel Xeon).", "r²SCAN+rVV10 single point of a slab in our DFT code (218 atoms): 482 s on 60 vCPUs (AMD EPYC).", "r²SCAN+rVV10 relaxation of a slab in our DFT code, 2 runs (90 to 128 atoms): 80 to 168 s each on 16 vCPUs (AMD EPYC, Intel Xeon).", "r²SCAN+rVV10 single point of a slab in our DFT code, 2 runs (90 to 128 atoms): 76 to 116 s each on 16 vCPUs (AMD EPYC, Intel Xeon)."]}